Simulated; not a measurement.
{"formula": "CaScGe2", "space_group": "Amm2", "property": "orbital make-up of the electronic states", "method": {"name": "r²SCAN, with Löwdin's projections of the states", "program": "our DFT code", "known_error": "In our tests on 61 crystals, our DFT code and VASP agreed within 0.05 eV on a centre and 1 point on a share nine times in ten, but another choice of orbitals often changes a share by 10 to 60% of itself, and typically moves a centre by 0.1 eV, or by 0.3 for an early metal's d and 0.7 for a metal's p."}, "notes": ["Our DFT code projects the states on free atoms' orbitals, made orthogonal by Löwdin's method, and our own script averages over energy, so counts and shares are approximate.", "A shell's centre is the mean energy of the middle 80% of its filled states, over all its element's atoms, and its marks are the means around their 10% and 90% points. Its count includes its share of the bonds, so a formally empty shell has one too.", "Energies are from the Fermi level, and states are counted down to −17 eV. A shell may have gaps between its marks, so its centre is a mean and needn't be a level. Weight in a distant band can pull a mark far out, and the centre too.", "Densities of states are of both spins, and are converged to about 5%, except beside narrow peaks and in dips. Those at the Fermi level are averaged over about 0.1 eV, so beside a steep edge they take in its tail.", "The rest of the states lies in shells that aren't named, such as most elements' outer s, or in no orbital, as between the atoms. Most metals' empty p shells aren't projected on, so their neighbours' counts and shares take in part of that weight.", "The empty d shell of Ca is projected on for the shares, and not for the counts.", "The d shells of Ca and Sc are wide enough to take in part of the neighbours' states, so their weight in the filled states and at the Fermi level can be too high."], "structure": {"cell": {"a": 3.853, "b": 4.249, "c": 10.546}, "sites": [["Ca", "2a", 0, 0, 0], ["Sc", "2b", 0.5, 0, 0.2727], ["Ge", "2a", 0, 0, 0.7271], ["Ge", "2b", 0.5, 0, 0.5644]], "relaxed_in": "r²SCAN", "starting_structure": "a guess, made by putting other elements into a known structure and scaling its cell"}, "values": {"filled_shells": {"Sc 3d": {"electrons_per_atom": 1.8, "centre_eV": -1.57, "lower_mark_eV": -5.6, "upper_mark_eV": -0.1}, "Ge 4s": {"electrons_per_atom": 1.5, "centre_eV": -8.72, "lower_mark_eV": -11.0, "upper_mark_eV": -5.0}, "Ge 4p": {"electrons_per_atom": 3.3, "centre_eV": -2.75, "lower_mark_eV": -6.2, "upper_mark_eV": -1.0}}, "states_at_the_fermi_level_per_eV_per_atom": 0.57, "mean_states_per_eV_per_atom_in_ranges_from_the_fermi_level": {"−1.5 to 0 eV": 0.36, "−0.3 to 0 eV": 0.66, "0 to 0.3 eV": 0.49, "0 to 1.5 eV": 0.55}, "shares_at_the_fermi_level_percent": {"Sc 3d": 49, "Ge 4p": 24, "Ca 3d": 20, "Ge 4s": 1, "the rest": 6}, "states_at_the_fermi_level_per_eV_per_atom_of_its_element": {"Ca 3d": 0.45, "Sc 3d": 1.11, "Ge 4s": 0.013, "Ge 4p": 0.27}}, "ground_state": {"method": "r²SCAN", "program": "our DFT code", "energy_above_hull_meV_per_atom": 104, "magnetic_order": "none"}, "notes_on_the_results": {"notes": ["Within 1.5 eV of the Fermi level the density of states, per eV and atom and averaged over about 0.1 eV, is highest (0.77) at the upper end of that range. Within 1.5 eV of the Fermi level it is lowest (0.20) at −0.90 eV."]}, "run_times": {"this_property": ["Our DFT code, r²SCAN single point with density of states, 2 runs (4 atoms, 9×9×9 k-mesh, 17×17×17 k-mesh for the density of states): 17 to 18 s each on 16 vCPUs (AMD EPYC).", "Of these, the runs added for the analysis of the shells (methods run: r²SCAN) used 4.5 vCPU-minutes.", "Of these, the runs added for the analysis of the Fermi level (methods run: r²SCAN) used 4.8 vCPU-minutes.", "A calculation may also rest on runs that weren't added for it."]}}